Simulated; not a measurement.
{"formula": "RaCrN3", "space_group": "P2_1/m", "property": "orbital make-up of the electronic states", "method": {"name": "r²SCAN, with Löwdin's projections of the states", "program": "our DFT code", "known_error": "In our tests on 61 crystals, our DFT code and VASP agreed within 0.05 eV on a centre and 1 point on a share nine times in ten, but another choice of orbitals often changes a share by 10 to 60% of itself, and typically moves a centre by 0.1 eV, or by 0.3 for an early metal's d and 0.7 for a metal's p."}, "notes": ["Our DFT code projects the states on free atoms' orbitals, made orthogonal by Löwdin's method, and our own script averages over energy, so counts and shares are approximate.", "A shell's centre is the mean energy of the middle 80% of its filled states, over all its element's atoms, and its marks are the means around their 10% and 90% points. Its count includes its share of the bonds, so a formally empty shell has one too.", "What a shell has below the lowest energy that is counted, as in the 2s bands of N, O and F, is left out, so its count can be short.", "Energies are from the Fermi level, and states are counted down to −12 eV. A shell may have gaps between its marks, so its centre is a mean and needn't be a level. Weight in a distant band can pull a mark far out, and the centre too.", "Densities of states are of both spins, and are converged to about 5%, except beside narrow peaks and in dips. Those at the Fermi level are averaged over about 0.1 eV, so beside a steep edge they take in its tail.", "The rest of the states lies in shells that aren't named, such as most elements' outer s, or in no orbital, as between the atoms. Most metals' empty p shells aren't projected on, so their neighbours' counts and shares take in part of that weight.", "The empty d shell of Ra is projected on for the shares, and not for the counts.", "The d shell of Ra is wide enough to take in part of the neighbours' states, so its weight at the Fermi level can be too high.", "The values leave out spin–orbit coupling.", "The remaining notes are on the crystal's structure and ground state.", "Nearly all the compounds of Ra from which the hull is built are copies of like elements' compounds, so a missing competing phase is likelier than usual.", "r²SCAN can give a metal moments that are too large, or that the real one lacks, and can choose the wrong order."], "caution": "The crystal's structure or ground state is in some doubt; see the notes after the results.", "structure": {"cell": {"a": 4.196, "b": 5.856, "c": 6.597, "beta": 103.24}, "sites": [["Ra", "2e", 0.3882, 0.25, 0.7246], ["Cr", "2e", 0.0797, 0.25, 0.1615], ["N", "2a", 0, 0, 0], ["N", "2e", 0.4902, 0.25, 0.305], ["N", "2e", 0.8056, 0.25, 0.3561]], "relaxed_in": "r²SCAN", "starting_structure": "a guess, made by putting other elements into another crystal's structure, with its cell estimated from like compounds, by learned potentials and a fit to DFT's volumes"}, "values": {"filled_shells": {"Cr 3d": {"electrons_per_atom": 4.5, "centre_eV": -3.41, "lower_mark_eV": -6.8, "upper_mark_eV": -0.8}, "N 2p": {"electrons_per_atom": 3.7, "centre_eV": -5.04, "lower_mark_eV": -7.6, "upper_mark_eV": -1.4}}, "states_at_the_fermi_level_per_eV_per_atom": 0.11, "mean_states_per_eV_per_atom_in_ranges_from_the_fermi_level": {"−1.5 to 0 eV": 0.34, "−0.3 to 0 eV": 0.15, "0 to 0.3 eV": 0.089, "0 to 1.5 eV": 0.39}, "shares_at_the_fermi_level_percent": {"N 2p": 47, "Cr 3d": 41, "Ra 6d": 5, "the rest": 7}, "states_at_the_fermi_level_per_eV_per_atom_of_its_element": {"Ra 6d": 0.028, "Cr 3d": 0.24, "N 2p": 0.09}}, "ground_state": {"method": "r²SCAN", "program": "our DFT code", "energy_above_hull_meV_per_atom": 26, "magnetic_order": "ferromagnetic"}, "notes_on_the_results": {"notes": ["Within 1.5 eV of the Fermi level the density of states, per eV and atom and averaged over about 0.1 eV, is highest (0.81) at +1.00 eV. It stays above half of that from +0.73 to +1.33 eV. Within 1.5 eV of the Fermi level it is lowest (0.085) at +0.20 eV.", "The remaining notes are on the crystal's structure and ground state.", "The ground state's bands, in r²SCAN, touch or overlap only slightly, and that functional can close a real gap."]}, "run_times": {"this_property": ["Our DFT code, r²SCAN single point with density of states, 2 runs (10 atoms, 324 k-points, 1,760-point k-mesh for the density of states, spin-polarised): 2.2 min each on 16 vCPUs (Intel Xeon).", "Of these, the runs added for the analysis of the shells (methods run: r²SCAN) used 35 vCPU-minutes.", "Of these, the runs added for the analysis of the Fermi level (methods run: r²SCAN) used 35 vCPU-minutes.", "A calculation may also rest on runs that weren't added for it."]}}